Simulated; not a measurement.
{"title": "Ordered monolayers of R–SH (R = pentafluorophenyl) on bare monoclinic ZrO₂(-111)", "method": "Plane-wave PAW DFT in VASP 6.6.1, at 0 K with no vibrations. rev-vdW-DF2 relaxed the structures, and r²SCAN+rVV10, optB88-vdW and BEEF-vdW are single points on those. The three vdW-DFs use VASP's recommended PAW datasets at 500 eV, and r²SCAN+rVV10 harder ones at 600 eV. The single points have real-space projectors, a dipole correction and on a metal a finer mesh of k-points than the relaxations. Smearing is Gaussian, of 0.15 eV on a metal and otherwise 0.03, and energies are extrapolated to none. At each density, rigid molecules with extended chains were packed from random starts, the learned potential PET-MAD-S with D3 relaxed and varied the best of those, and DFT relaxed the lowest few. The free molecule is the lowest of up to four conformers, with its chain extended. A second search on the potential began from the lowest arrangements of the heads and their protons that it had found with ethyl tails.", "known_errors": "This kind of calculation missed our marks against measured monolayers, each of which was compared at its measured density, or else at the one with the lowest energy per molecule. For 33 layers the change of work function was off by 0.5 to 0.6 eV (69 to 87%, by the functional), mostly too negative, which is about as poor as guessing one value. Only 8 of those were measured from a clean face, and there rev-vdW-DF2 was off by 0.4 eV (56%). The tilts of 22 were off by 23° (109%), mostly too large. The thicknesses of 13 were off by 18%, and the densities of 18 by 19%, both mostly too small. The energies are unchecked. A second, harder search of 55 random layers found a packing over 0.1 eV lower for 3 of them, by up to 0.3 eV (16%). It moved their changes of work function, which depend strongly on the packing, by about 0.14 eV (12%) on average, and by up to 1.6 eV. Finer k-points moved 16 layers' energies by at most 0.02 eV (0.3% on average). The layer is a perfect crystal with at most three molecules in its cell, on a flat face. So small a cell can space the heads unevenly, which overstates a layer's crowding. A real layer has disordered chains, domains and pinholes, and may rebuild the face, as thiolates do on Cu, Ag and Au by binding adatoms. The search started from the stated form of the head, with acidic protons free to move, so another form may be lower. No barrier to forming the layer, or to its falling apart, was calculated. The energies leave out the entropy that a gas loses on binding, and any solvent, so they don't by themselves say which density forms. ", "face": {"name": "bare monoclinic ZrO₂(-111)", "made": "The slab was cut from the bulk crystal, with 3 trilayers, of which the lowest is held. Its back is bare and relaxed. It keeps the lattice constants of r²SCAN+rVV10, and was relaxed again in each layer's own cell."}, "molecule": {"formula": "C₆HF₅S", "smiles": "Sc1c(F)c(F)c(F)c(F)c1F", "R": "pentafluorophenyl"}, "equation": "R–SH → RS* + H*", "notation": "* marks what is on the face, and a negative energy is downhill from the clean face and the gas. The H* is on one of the face's anions. A tilt is from the face's normal, and the thickness runs from the clean face's highest atom to each molecule's highest, both other than H, and is averaged over the cell's molecules. The change of work function is that of the vacuum level over the face, against that under the slab. It leaves out band bending.", "layers": [{"molecules_per_nm²": 3.38, "area_per_molecule_Å²": 29.6, "molecules_in_the_cell": 3, "k_points": "2×2", "energy_of_the_equation_per_molecule_eV": {"rev-vdW-DF2": -1.53, "r²SCAN+rVV10": -1.86, "optB88-vdW": -1.77, "BEEF-vdW": -1.07}, "energy_per_area_in_rev-vdW-DF2_eV_per_nm²": -5.2, "change_of_work_function_eV": {"rev-vdW-DF2": 0.93, "r²SCAN+rVV10": 0.97, "optB88-vdW": 0.96, "BEEF-vdW": 1.06}, "tilt_of_each_tail_degrees": [39, 56, 34], "thickness_Å": 5.5, "each_molecule's_bonds_to_the_face_Å": ["S–Zr 2.76", "F–Zr 2.56, S–Zr 2.63, S–Zr 3.29", "F–Zr 2.56, S–Zr 2.64, S–Zr 3.26"], "packings_relaxed_with_the_potential": 375, "DFT's_other_packings_above_it_eV_per_molecule": [0.02, 0.11]}, {"molecules_per_nm²": 2.25, "area_per_molecule_Å²": 44.3, "molecules_in_the_cell": 1, "k_points": "3×3", "energy_of_the_equation_per_molecule_eV": {"rev-vdW-DF2": -1.97, "r²SCAN+rVV10": -2.31, "optB88-vdW": -2.17, "BEEF-vdW": -1.5}, "energy_per_area_in_rev-vdW-DF2_eV_per_nm²": -4.4, "change_of_work_function_eV": {"rev-vdW-DF2": 0.24, "r²SCAN+rVV10": 0.27, "optB88-vdW": 0.26, "BEEF-vdW": 0.34}, "tilt_of_each_tail_degrees": [52], "thickness_Å": 4.6, "each_molecule's_bonds_to_the_face_Å": ["S–Zr 2.69, S–Zr 2.92"], "packings_relaxed_with_the_potential": 175, "DFT's_other_packings_above_it_eV_per_molecule": [0.0]}], "between_the_densities": {"molecules_per_nm²_with_the_lowest_energy_per_molecule": {"rev-vdW-DF2": 2.25, "r²SCAN+rVV10": 2.25, "optB88-vdW": 2.25, "BEEF-vdW": 2.25}, "one_density_is_within_0.05_eV_of_the_lowest_in_every_method": true, "energy_of_each_added_molecule_eV": {"from 2.25 to 3.38 per nm²": {"rev-vdW-DF2": -0.7, "r²SCAN+rVV10": -1.0, "optB88-vdW": -1.0, "BEEF-vdW": -0.2}}, "note": "An added molecule's energy is a small difference between two layers, which magnifies their errors several times."}, "structure_of_one_layer": {"molecules_per_nm²": 3.38, "cell_Å": [[-4.981, 11.115, 0.0], [-6.32, -3.705, 0.0], [0.0, 0.0, 36.0]], "atoms_Å": ["O -9.62 6.94 1.00 held", "O -1.29 0.44 1.45 held", "O -6.86 7.94 1.54 held", "Zr -8.09 6.05 1.90 held", "O -3.74 0.66 1.93 held", "Zr -2.49 -1.11 2.15 held", "Zr -5.66 0.13 2.43 held", "O -4.52 -1.68 2.14 held", "Zr -5.73 -3.35 2.43 held", "O -5.42 9.55 2.95 held", "O -6.21 5.96 3.15 held", "O -9.03 6.80 3.50 held", "O -2.55 -0.73 4.15", "O -5.26 0.21 4.53", "O -6.06 -3.38 4.76", "Zr -5.76 9.49 5.08", "O -7.06 7.88 5.23", "Zr -5.93 6.01 5.34", "Zr -9.01 7.28 5.51", "O -7.88 5.43 5.60", "Zr -3.49 0.15 5.81", "O -4.53 -1.80 6.13", "O -4.66 1.98 6.31", "O -1.76 -0.77 6.68", "O -5.87 6.50 7.36", "O -8.69 7.35 7.67", "O -3.78 0.13 7.96", "Zr -4.83 -1.92 8.28", "O -6.07 -3.52 8.55", "Zr -4.31 2.11 8.51", "Zr -1.74 -0.47 8.75", "O -5.55 8.89 8.83", "Zr -6.95 7.30 8.96", "O -7.89 5.27 9.01", "O -8.02 9.16 9.32", "O -5.89 -1.03 9.92", "O -3.97 3.23 1.00 held", "O -6.94 4.15 1.45 held", "O -7.53 0.53 1.54 held", "Zr -2.44 2.35 1.90 held", "O -9.39 4.36 1.93 held", "Zr -8.14 2.60 2.15 held", "Zr -4.99 7.54 2.43 held", "O -3.85 5.73 2.14 held", "Zr -5.06 4.06 2.43 held", "O -6.09 2.14 2.95 held", "O -6.88 -1.45 3.15 held", "O -3.38 3.10 3.50 held", "O -8.21 2.96 4.13", "O -4.61 7.62 4.53", "O -5.41 4.01 4.75", "Zr -6.42 2.07 5.05", "O -7.71 0.46 5.22", "Zr -6.58 -1.38 5.32", "Zr -3.36 3.57 5.51", "O -2.21 1.73 5.62", "Zr -9.19 3.85 5.76", "O -3.84 5.56 6.09", "O -10.32 5.70 6.34", "O -7.48 2.89 6.62", "O -6.57 -0.89 7.42", "O -2.97 3.61 7.71", "O -9.55 3.75 7.87", "Zr -4.16 5.48 8.28", "O -5.47 3.89 8.24", "Zr -9.90 5.76 8.51", "Zr -7.46 3.33 8.57", "O -6.22 1.51 8.82", "Zr -7.55 -0.01 8.97", "O -2.31 1.72 9.45", "O -8.65 1.80 9.34", "O -5.28 6.31 9.88", "S -0.95 0.03 11.35", "C -1.59 -0.93 12.67", "C -2.95 -1.22 12.87", "F -3.87 -0.74 11.98", "C -3.41 -1.97 13.94", "F -4.72 -2.27 14.06", "C -2.51 -2.45 14.89", "F -2.94 -3.21 15.91", "C -1.15 -2.18 14.74", "F -0.26 -2.66 15.63", "C -0.72 -1.43 13.65", "F 0.62 -1.21 13.54", "S -8.47 7.18 11.10", "C -8.21 5.65 11.92", "C -9.08 4.58 11.75", "F -10.10 4.69 10.82", "C -9.03 3.42 12.51", "F -9.92 2.42 12.34", "C -8.05 3.30 13.50", "F -8.01 2.20 14.27", "C -7.13 4.33 13.67", "F -6.15 4.20 14.59", "C -7.21 5.47 12.89", "F -6.29 6.44 13.08", "S -4.61 3.43 10.77", "C -3.71 2.82 12.15", "C -2.38 3.14 12.41", "F -1.66 3.88 11.49", "C -1.70 2.74 13.56", "F -0.42 3.07 13.75", "C -2.38 1.97 14.51", "F -1.74 1.55 15.61", "C -3.71 1.62 14.28", "F -4.36 0.86 15.19", "C -4.35 2.04 13.12", "F -5.63 1.67 12.92", "H -2.15 1.42 10.41", "H -5.09 6.09 10.81", "H -5.75 -1.32 10.85"]}, "run_times": ["rev-vdW-DF2 relaxation of a molecule in VASP, with the learned potential PET-MAD-S choosing the steps (13 atoms): 239 s on 32 vCPUs (AMD EPYC).", "single points of a molecule in VASP, in rev-vdW-DF2, optB88-vdW, BEEF-vdW (13 atoms): 351 s on 32 vCPUs (AMD EPYC).", "single points of a molecule in VASP, in r²SCAN+rVV10 (13 atoms): 213 s on 32 vCPUs (AMD EPYC).", "search over packings with the learned potential PET-MAD-S and D3, 6 runs (99 to 111 atoms): 458 to 1,197 s each on 32 vCPUs (AMD EPYC, Intel Xeon).", "rev-vdW-DF2 relaxation in VASP, with the learned potential PET-MAD-S choosing the steps, 5 runs (72 to 111 atoms): 837 to 1,730 s each on 32 vCPUs (AMD EPYC, Intel Xeon).", "single points in VASP, in rev-vdW-DF2, optB88-vdW, BEEF-vdW, 2 runs (72 to 111 atoms): 1,000 to 1,713 s each on 32 vCPUs (AMD EPYC).", "single points in VASP, in r²SCAN+rVV10, 4 runs (36 to 111 atoms): 521 to 1,793 s each on 32 vCPUs (AMD EPYC).", "single points in VASP, in rev-vdW-DF2, with spin (111 atoms): 1,590 s on 32 vCPUs (AMD EPYC).", "search over packings with the learned potential PET-MAD-S and D3, 6 runs (45 to 49 atoms): 152 to 242 s each on 16 vCPUs (AMD EPYC, Intel Xeon).", "rev-vdW-DF2 relaxation in VASP, with the learned potential PET-MAD-S choosing the steps, 4 runs (36 to 49 atoms): 635 to 924 s each on 16 vCPUs (AMD EPYC).", "single points in VASP, in rev-vdW-DF2, optB88-vdW, BEEF-vdW, 2 runs (36 to 49 atoms): 695 to 775 s each on 16 vCPUs (Intel Xeon).", "single points in VASP, in rev-vdW-DF2, with spin (49 atoms): 849 s on 16 vCPUs (AMD EPYC)."]}